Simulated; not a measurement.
{"series": "Mg clusters on Co(0001)", "what_changes": "the number of atoms", "about": "These values are gathered from the members' own records, and the series may have further members that aren't given here. A pair of members is compared in the methods that have both. The methods disagree on it if two put it in opposite orders, each by more than any stated margin, and it's otherwise too close to tell if one is within that margin. Signs are counted likewise. A percentage is null where the mean size is within the margin. Agreement between methods doesn't show that they're right.", "quantities": [{"quantity": "binding of the last atom, against a lone adatom, in eV", "methods_and_checks": ["Slab DFT in our DFT code, on the lowest flat and heaped clusters that a search with learned potentials and DFT found. Each semilocal method relaxed those, and any hybrid's or VASP's values are single points. A positive binding is a gain. One that breaks or much stretches a bond of the slab counts as reacted, and is used only where no other was found, or where most clusters react. A cluster is heaped if an atom sits on top of others, or stands over 1.2 Å above one and clearly further from the slab, so an upright one counts. Any other is called flat, and can be tilted, puckered or even three-dimensional. Either may be a saddle. This method missed our own marks against measurements. In r²SCAN+rVV10, dimers' binding on metals had a median error of 47% (0.09 eV; always guessing the measured median gives 34%), too strong in 6 of 14, with the right sign in 10 of 11 changes over 0.1 eV. Lone atoms' binding, nearly all on metals, had a median error of 26% (0.53 eV; always guessing the measured median gives 15%), too strong in 21 of 26, with the right sign in 48 of 62 changes over 0.1 eV. Whether the flat cluster of six is the lower gave the observed wetting in 50 of 59 pairs, and wrongly said 'wets' in 9 and 'does not wet' in 0, while guessing that metals alone are wetted gets 50. No nitride, silica or passivated face was among these. The search can miss a form's lowest cluster, and the slab, its mesh or a sheet's cell can be too small. A search of twice the effort from another seed, on 25 random pairs whose surface mostly stays intact, ended over 0.1 eV lower for 8 of 129 structures and as much higher for 1 (by at most 1.2 eV, or 11% of that one's binding against free atoms). It found 6 forms that the first hadn't, and missed 3. With a denser mesh (and a metal one layer thicker) or a wider sheet, the binding per atom of 12 clusters of four against free atoms moved by at most 0.09 eV (2%). Heaped less flat moved by at most 0.11 eV (10% of its mean size), but for one case whose new search missed the lowest heap, by 2.0 eV."], "members": [{"member": "2 atoms", "RPBE": 0.01, "r²SCAN+rVV10": -0.1}, {"member": "3 atoms", "note": "Its heaped form is an upright chain, and not a compact mound. Its own record lists doubts.", "RPBE": 0.1, "r²SCAN+rVV10": -0.1}, {"member": "4 atoms", "note": "Its own record lists doubts.", "RPBE": 0.04, "r²SCAN+rVV10": -0.12}], "agreement": {"margin": 0.05, "r²SCAN+rVV10 against RPBE": {"on_each_member's_sign": {"agree": 0, "disagree": 1, "too_close_to_tell": 2}, "on_each_pair's_order": {"agree": 0, "disagree": 0, "too_close_to_tell": 3}, "mean_difference": -0.157, "mean_absolute_difference_as_percent_of_the_mean_size": null, "mean_absolute_difference_in_changes_between_members_as_percent_of_their_mean_size": 100.0}}}, {"quantity": "energy per atom over the bulk metal, in eV", "methods_and_checks": ["Slab DFT in our DFT code, on the lowest flat and heaped clusters that a search with learned potentials and DFT found. Each semilocal method relaxed those, and any hybrid's or VASP's values are single points. A positive binding is a gain. One that breaks or much stretches a bond of the slab counts as reacted, and is used only where no other was found, or where most clusters react. A cluster is heaped if an atom sits on top of others, or stands over 1.2 Å above one and clearly further from the slab, so an upright one counts. Any other is called flat, and can be tilted, puckered or even three-dimensional. Either may be a saddle. This method missed our own marks against measurements. In r²SCAN+rVV10, dimers' binding on metals had a median error of 47% (0.09 eV; always guessing the measured median gives 34%), too strong in 6 of 14, with the right sign in 10 of 11 changes over 0.1 eV. Lone atoms' binding, nearly all on metals, had a median error of 26% (0.53 eV; always guessing the measured median gives 15%), too strong in 21 of 26, with the right sign in 48 of 62 changes over 0.1 eV. Whether the flat cluster of six is the lower gave the observed wetting in 50 of 59 pairs, and wrongly said 'wets' in 9 and 'does not wet' in 0, while guessing that metals alone are wetted gets 50. No nitride, silica or passivated face was among these. The search can miss a form's lowest cluster, and the slab, its mesh or a sheet's cell can be too small. A search of twice the effort from another seed, on 25 random pairs whose surface mostly stays intact, ended over 0.1 eV lower for 8 of 129 structures and as much higher for 1 (by at most 1.2 eV, or 11% of that one's binding against free atoms). It found 6 forms that the first hadn't, and missed 3. With a denser mesh (and a metal one layer thicker) or a wider sheet, the binding per atom of 12 clusters of four against free atoms moved by at most 0.09 eV (2%). Heaped less flat moved by at most 0.11 eV (10% of its mean size), but for one case whose new search missed the lowest heap, by 2.0 eV."], "members": [{"member": "2 atoms", "RPBE": -0.24, "r²SCAN+rVV10": -0.47}, {"member": "3 atoms", "note": "Its heaped form is an upright chain, and not a compact mound. Its own record lists doubts.", "RPBE": -0.28, "r²SCAN+rVV10": -0.46}, {"member": "4 atoms", "note": "Its own record lists doubts.", "RPBE": -0.28, "r²SCAN+rVV10": -0.44}], "agreement": {"margin": 0.04, "r²SCAN+rVV10 against RPBE": {"on_each_member's_sign": {"agree": 3, "disagree": 0}, "on_each_pair's_order": {"agree": 0, "disagree": 0, "too_close_to_tell": 3}, "mean_difference": -0.19, "mean_absolute_difference_as_percent_of_the_mean_size": 71.2, "mean_absolute_difference_in_changes_between_members_as_percent_of_their_mean_size": null}}}, {"quantity": "heaped less flat, for the whole cluster (positive if flat is lower), in eV", "methods_and_checks": ["Slab DFT in our DFT code, on the lowest flat and heaped clusters that a search with learned potentials and DFT found. Each semilocal method relaxed those, and any hybrid's or VASP's values are single points. A positive binding is a gain. One that breaks or much stretches a bond of the slab counts as reacted, and is used only where no other was found, or where most clusters react. A cluster is heaped if an atom sits on top of others, or stands over 1.2 Å above one and clearly further from the slab, so an upright one counts. Any other is called flat, and can be tilted, puckered or even three-dimensional. Either may be a saddle. This method missed our own marks against measurements. In r²SCAN+rVV10, dimers' binding on metals had a median error of 47% (0.09 eV; always guessing the measured median gives 34%), too strong in 6 of 14, with the right sign in 10 of 11 changes over 0.1 eV. Lone atoms' binding, nearly all on metals, had a median error of 26% (0.53 eV; always guessing the measured median gives 15%), too strong in 21 of 26, with the right sign in 48 of 62 changes over 0.1 eV. Whether the flat cluster of six is the lower gave the observed wetting in 50 of 59 pairs, and wrongly said 'wets' in 9 and 'does not wet' in 0, while guessing that metals alone are wetted gets 50. No nitride, silica or passivated face was among these. The search can miss a form's lowest cluster, and the slab, its mesh or a sheet's cell can be too small. A search of twice the effort from another seed, on 25 random pairs whose surface mostly stays intact, ended over 0.1 eV lower for 8 of 129 structures and as much higher for 1 (by at most 1.2 eV, or 11% of that one's binding against free atoms). It found 6 forms that the first hadn't, and missed 3. With a denser mesh (and a metal one layer thicker) or a wider sheet, the binding per atom of 12 clusters of four against free atoms moved by at most 0.09 eV (2%). Heaped less flat moved by at most 0.11 eV (10% of its mean size), but for one case whose new search missed the lowest heap, by 2.0 eV."], "members": [{"member": "3 atoms", "note": "Its heaped form is an upright chain, and not a compact mound. Its own record lists doubts.", "RPBE": 2.63, "r²SCAN+rVV10": 3.59}, {"member": "4 atoms", "note": "Its own record lists doubts.", "RPBE": 0.97, "r²SCAN+rVV10": 1.22}], "agreement": {"margin": 0.05, "r²SCAN+rVV10 against RPBE": {"on_each_member's_sign": {"agree": 2, "disagree": 0}, "on_each_pair's_order": {"agree": 1, "disagree": 0}, "mean_difference": 0.605, "mean_absolute_difference_as_percent_of_the_mean_size": 33.6, "mean_absolute_difference_in_changes_between_members_as_percent_of_their_mean_size": 42.8}}}]}